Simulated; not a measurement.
{"material": "Pnma NdScO₃(100) on R3m BaTiO₃(11-20)", "family": "junctions of semiconductors and insulators", "design": {"substrate": "BaTiO3 R3m", "film": "NdScO3", "fit": 1}, "method": "One abrupt interface between two stoichiometric slabs in vacuum, at 0 K, with the film strained to the substrate. Indices are on the axes of each space group's standard setting. Each crystal was relaxed beforehand in r²SCAN+rVV10 in VASP. The learned potential PET-MAD ranked its faces and endings, and with D3 chose the arrangement, and but for magnetic metals and some other magnets set the film's thinning and inner displacements and each slab's far face, which DFT holds as they are. r²SCAN+rVV10 in our DFT code (PAW, 480 eV, dipole correction) relaxed up to 6 Å on each side of the interface, and the same atoms of each slab alone, for up to three pairs of endings. The values are those of the pair with the highest work of separation less the cost of its two cuts, which is the potential's less what the bare slabs gain in DFT. Band edges are those of the unstrained bulk crystals in HSE06, plus any spin–orbit shift from r²SCAN in VASP, lined up by the atoms' potentials in each slab's middle, and followed to the interface along any field there.", "check_against_measurements": {"summary": "The valence offsets were compared with published measurements on 103 pairs, whatever face was measured, and the conduction offsets on 40, many of them derived from measured gaps. They were 0.91 and 0.93 eV off (root mean square). Half of the valence offsets were within 0.38 eV, but 19 missed by over 1 eV, and the worst by 3.9 eV. Sorted afterwards, those with a face that is said to be made neutral by a partly filled plane, or with a warning of a field, did no better than predicting no change, and those with a gap of over 6 eV were about 1.2 eV off. The work and the dipole are unchecked. About a fifth of the library was added after this comparison: most of its magnets, ordered alloys and semimetals, every crystal of over 24 atoms, and those with Pr, Nd or a noble gas.", "properties": {"valence offset": {"bar": "missed, with a mean error in a change of 0.92 eV, against a bar of 0.35 and 1.76 for predicting no change", "least_change_taken_as_resolved": "0.95 eV"}, "conduction offset": {"bar": "missed, with a mean error in a change of 0.70 eV, against a bar of 0.35 and 1.42 for predicting no change", "least_change_taken_as_resolved": "0.95 eV"}}}, "warnings": ["The 4f electrons of Nd are held in the core, as for a trivalent atom, by pslibrary's PAW files with an added f projector that was set by agreement with VASP.", "In real NdScO₃, 4f levels can lie inside this gap, which may then be narrower by half an eV or more, and neither code has them.", "Nothing tests how far the two crystals would react in time, or whether this interface could be grown. Other faces, endings or oxygen contents can give very different values."], "caution": "Some of these results are doubtful; see the notes after them.", "substrate": {"formula": "BaTiO3", "space_group": "R3m", "lattice_lengths_A": [5.654, 5.654, 6.944], "face": "(11-20)", "cells_in_the_ending": 1, "outer_planes_before_relaxing": "O, BaTiO at 1.4 Å, O₂ at 2.8 Å (the cut goes through a plane of O₂, and leaves it partly filled, with O)", "on_the_relaxed_bare_face": "each element's outermost atom lies at a depth of 0.0 Å for O, 1.0 Å for Ba and 1.2 Å for Ti", "hse06_gap_eV": 3.67, "r2scan_rvv10_gap_without_spin_orbit_coupling_eV": 2.6, "spin_orbit_coupling_included": true, "bare_ionisation_energy_eV": 7.01, "bare_electron_affinity_eV": 3.35}, "film": {"formula": "NdScO3", "space_group": "Pnma", "lattice_lengths_A": [5.796, 8.004, 5.571], "face": "(100)", "cells_in_the_ending": 1, "outer_planes_before_relaxing": "O₂, NdO at 0.9 Å, Sc₂O at 1.2 Å, Nd at 1.5 Å", "on_the_relaxed_bare_face": "each element's outermost atom lies at a depth of 0.0 Å for O, 0.7 Å for Nd and 0.9 Å for Sc", "note": "The lattice lengths are the unstrained crystal's, and the bare levels the strained film's.", "hse06_gap_eV": 6.12, "r2scan_rvv10_gap_without_spin_orbit_coupling_eV": 4.91, "spin_orbit_coupling_included": true, "bare_ionisation_energy_eV": 7.1, "bare_electron_affinity_eV": 0.98}, "fit": "1 cell of NdScO₃(100) on 2 of BaTiO₃(11-20), with [001] along [1-102], in 45.3 Å² and 140 atoms; the film is strained by +1.7% and +0.0% in the plane and −1.0% along its normal", "values": {"valence_offset_eV": -0.02, "conduction_offset_eV": 2.44, "work_of_separation_J_per_m2": 2.77, "shortest_distance_across_A": 2.01, "interface_dipole_eV": 0.08, "alignment": "between types I and II, as the two valence edges are nearly level"}, "standard_errors": {}, "definitions": {"valence_offset_eV": "The film's valence edge less the substrate's.", "conduction_offset_eV": "The film's conduction edge less the substrate's.", "work_of_separation_J_per_m2": "The energy to part the interface into two relaxed slabs, with the film still strained.", "shortest_distance_across_A": "The shortest distance between an atom of the substrate and one of the film.", "interface_dipole_eV": "How far joining raises the film's levels against the substrate's, from where a common vacuum level puts them."}, "search": ["the learned potential PET-MAD, with D3's dispersion, relaxed 32 placings, and has a work of separation of 2.89 J/m² for this one", "BaTiO₃ ends, before relaxing and in one cell of its face, in O, BaTiO at 1.4 Å, O₂ at 2.8 Å (the cut goes through a plane of O₂, and leaves it partly filled, with O)", "NdScO₃ ends, before relaxing and in one cell of its face, in O₂, NdO at 0.9 Å, Sc₂O at 1.2 Å, Nd at 1.5 Å", "the potential has no spin, and was given La in place of Nd"], "other_endings": [], "bonding": "shortest distance across 2.01 Å (O–Ti, the film's atom first); contacts within 1.17 times their covalent radii and 0.7 Å of both atoms' shortest: O–Ti 4.4 per nm² at 2.01–2.03 Å, Sc–O 4.4 per nm² at 2.10–2.11 Å, Nd–O 8.8 per nm² at 2.52–2.94 Å, O–Ba 4.4 per nm² at 2.83–3.09 Å", "structure": {"cell_A": [[0.015, 5.664, 0.0], [-8.003, 0.0, 0.0], [0.0, 0.0, 53.76]], "symbols": "O Ba Ti O O O Ba Ti O O O Ba Ti O O O Ba Ti O O O Ba Ti O O O Ba Ti O O O Ba Ti O O O Ba Ti O O O Ba Ti O O O Ba Ti O O O Ba Ti O O O Ba Ti O O O Ba Ti O O O Ba Ti O O O O Nd O Sc Sc O Nd O O O O Nd O Sc Sc O Nd O O O O Nd O Sc Sc O Nd O O O O Nd O Sc Sc O Nd O O O O Nd O Sc Sc O Nd O O O O Nd O Sc Sc O Nd O O O O Nd O Sc Sc O Nd O O", "substrate_atoms": 70, "positions_from_the_learned_potential_A": [[-2.03, 4.23, 7.32], [-0.0, 5.64, 8.35], [-2.0, 3.03, 8.58], [-0.04, 2.67, 8.5], [-2.03, 4.16, 9.99], [-2.04, 1.24, 9.84], [0.0, 2.82, 11.35], [-1.94, 0.08, 11.29], [-0.06, 5.61, 11.3], [-2.04, 1.34, 12.72], [-2.03, 4.17, 12.75], [0.01, 5.66, 14.15], [-1.95, 2.89, 14.15], [-0.06, 2.77, 14.15], [-2.03, 4.17, 15.54], [-2.04, 1.34, 15.58], [0.0, 2.83, 16.97], [-1.96, 0.05, 16.97], [-0.05, 5.6, 16.97], [-2.04, 1.34, 18.37], [-2.03, 4.17, 18.4], [0.01, 5.66, 19.8], [-1.95, 2.89, 19.8], [-0.06, 2.77, 19.8], [-2.03, 4.16, 21.2], [-2.04, 1.33, 21.25], [-8.0, 2.81, 22.63], [-1.96, 0.03, 22.62], [-0.06, 5.61, 22.64], [-2.08, 1.31, 24.05], [-2.01, 4.14, 24.04], [0.01, 5.64, 25.4], [-1.99, 2.85, 25.45], [-0.06, 2.64, 25.51], [-1.84, 4.17, 26.76], [-6.03, 4.23, 7.32], [-4.01, 5.64, 8.35], [-6.0, 3.03, 8.58], [-4.04, 2.67, 8.5], [-6.03, 4.16, 9.99], [-6.05, 1.24, 9.84], [-4.0, 2.82, 11.35], [-5.95, 0.08, 11.29], [-4.06, 5.61, 11.3], [-6.04, 1.34, 12.72], [-6.03, 4.17, 12.75], [-3.99, 5.66, 14.15], [-5.96, 2.89, 14.15], [-4.06, 2.77, 14.15], [-6.03, 4.17, 15.54], [-6.04, 1.34, 15.58], [-4.0, 2.83, 16.97], [-5.96, 0.05, 16.97], [-4.05, 5.6, 16.97], [-6.04, 1.34, 18.37], [-6.03, 4.17, 18.4], [-3.99, 5.66, 19.8], [-5.96, 2.89, 19.8], [-4.06, 2.77, 19.8], [-6.04, 4.17, 21.2], [-6.04, 1.33, 21.26], [-4.0, 2.82, 22.62], [-5.95, 0.03, 22.63], [-4.06, 5.58, 22.64], [-6.0, 1.32, 24.06], [-6.06, 4.15, 24.03], [-4.0, 5.65, 25.46], [-5.94, 2.85, 25.45], [-4.05, 2.89, 25.5], [-6.22, 4.17, 26.76], [-6.15, 3.63, 46.44], [-1.92, 3.62, 46.44], [-4.03, 2.85, 45.73], [-0.04, 0.42, 45.82], [-1.94, 5.41, 45.5], [-6.13, 5.41, 45.5], [-4.03, 5.19, 45.44], [-0.03, 2.71, 45.39], [-5.65, 1.55, 44.4], [-2.43, 1.55, 44.39], [-6.42, 4.47, 43.77], [-1.64, 4.46, 43.78], [-4.05, 0.01, 42.97], [-0.04, 2.19, 42.87], [-2.02, 2.72, 42.67], [-6.05, 2.72, 42.67], [-4.03, 3.28, 42.54], [-0.03, 5.53, 42.36], [-5.63, 1.06, 41.5], [-2.45, 1.01, 41.51], [-6.44, 3.85, 40.89], [-1.62, 3.9, 40.9], [-4.03, 2.69, 40.05], [-0.01, 0.47, 39.99], [-2.02, 5.58, 39.76], [-6.02, 5.58, 39.76], [-4.05, 5.02, 39.54], [-0.02, 2.8, 39.47], [-5.61, 1.65, 38.64], [-2.42, 1.6, 38.63], [-6.42, 4.43, 38.03], [-1.6, 4.48, 38.02], [-4.01, 5.63, 37.18], [-0.05, 2.19, 37.12], [-2.02, 2.75, 36.89], [-6.03, 2.75, 36.89], [-4.0, 3.3, 36.67], [-0.02, 5.52, 36.61], [-5.63, 1.06, 35.76], [-2.45, 1.01, 35.77], [-6.44, 3.85, 35.15], [-1.62, 3.9, 35.16], [-4.03, 2.69, 34.31], [-0.01, 0.47, 34.25], [-2.02, 5.58, 34.03], [-6.02, 5.58, 34.03], [-4.05, 5.02, 33.8], [-0.02, 2.8, 33.73], [-5.61, 1.65, 32.9], [-2.42, 1.6, 32.89], [-6.44, 4.45, 32.32], [-1.61, 4.44, 32.33], [-4.02, 5.63, 31.34], [-0.02, 2.19, 31.34], [-2.04, 2.76, 31.15], [-6.01, 2.77, 31.14], [-4.02, 3.31, 30.89], [-0.02, 5.51, 30.89], [-5.64, 1.11, 29.96], [-2.42, 1.11, 29.95], [-6.47, 3.94, 29.51], [-1.57, 3.93, 29.51], [-4.01, 2.75, 28.36], [-0.03, 0.4, 28.42], [-2.04, 5.57, 28.31], [-5.99, 5.57, 28.32], [-4.02, 5.06, 28.3], [-0.01, 2.76, 28.08], [-5.85, 1.54, 27.0], [-2.23, 1.55, 26.99]], "relaxed_positions_A": [[-2.03, 4.23, 7.32], [-0.0, 5.64, 8.35], [-2.0, 3.03, 8.58], [-0.04, 2.67, 8.5], [-2.03, 4.16, 9.99], [-2.04, 1.24, 9.84], [0.0, 2.82, 11.35], [-1.94, 0.08, 11.29], [-0.06, 5.61, 11.3], [-2.04, 1.34, 12.72], [-2.03, 4.17, 12.75], [0.01, 5.66, 14.15], [-1.95, 2.89, 14.15], [-0.06, 2.77, 14.15], [-2.03, 4.17, 15.54], [-2.04, 1.34, 15.58], [0.0, 2.83, 16.97], [-1.96, 0.05, 16.97], [-0.05, 5.6, 16.97], [-2.04, 1.34, 18.37], [-2.03, 4.17, 18.4], [0.01, 5.66, 19.8], [-1.95, 2.89, 19.8], [-0.06, 2.77, 19.8], [-2.03, 4.17, 21.19], [-2.05, 1.34, 21.24], [-7.99, 2.82, 22.63], [-1.96, 0.04, 22.63], [-0.06, 5.63, 22.63], [-2.08, 1.32, 24.05], [-2.01, 4.16, 24.02], [0.01, 5.65, 25.38], [-1.99, 2.87, 25.46], [-0.07, 2.62, 25.5], [-1.78, 4.21, 26.73], [-6.03, 4.23, 7.32], [-4.01, 5.64, 8.35], [-6.0, 3.03, 8.58], [-4.04, 2.67, 8.5], [-6.03, 4.16, 9.99], [-6.05, 1.24, 9.84], [-4.0, 2.82, 11.35], [-5.95, 0.08, 11.29], [-4.06, 5.61, 11.3], [-6.04, 1.34, 12.72], [-6.03, 4.17, 12.75], [-3.99, 5.66, 14.15], [-5.96, 2.89, 14.15], [-4.06, 2.77, 14.15], [-6.03, 4.17, 15.54], [-6.04, 1.34, 15.58], [-4.0, 2.83, 16.97], [-5.96, 0.05, 16.97], [-4.05, 5.6, 16.97], [-6.04, 1.34, 18.37], [-6.03, 4.17, 18.4], [-3.99, 5.66, 19.8], [-5.96, 2.89, 19.8], [-4.06, 2.77, 19.8], [-6.04, 4.17, 21.19], [-6.04, 1.34, 21.24], [-4.0, 2.82, 22.62], [-5.94, 0.03, 22.63], [-4.06, 5.59, 22.62], [-5.99, 1.34, 24.05], [-6.06, 4.18, 24.01], [-3.99, 5.66, 25.46], [-5.93, 2.86, 25.46], [-4.05, 2.93, 25.49], [-6.28, 4.19, 26.73], [-6.15, 3.63, 46.38], [-1.92, 3.63, 46.38], [-4.03, 2.86, 45.67], [-0.04, 0.43, 45.76], [-1.93, 5.41, 45.44], [-6.13, 5.42, 45.44], [-4.03, 5.2, 45.38], [-0.03, 2.72, 45.33], [-5.65, 1.56, 44.33], [-2.43, 1.56, 44.33], [-6.42, 4.48, 43.71], [-1.64, 4.47, 43.71], [-4.05, 0.02, 42.91], [-0.04, 2.2, 42.81], [-2.02, 2.72, 42.61], [-6.05, 2.73, 42.61], [-4.03, 3.29, 42.48], [-0.03, 5.54, 42.3], [-5.63, 1.07, 41.44], [-2.45, 1.02, 41.45], [-6.44, 3.85, 40.82], [-1.62, 3.9, 40.83], [-4.03, 2.7, 39.99], [-0.0, 0.48, 39.93], [-2.01, 5.59, 39.7], [-6.02, 5.59, 39.7], [-4.05, 5.03, 39.48], [-0.02, 2.81, 39.41], [-5.61, 1.65, 38.58], [-2.42, 1.61, 38.57], [-6.42, 4.44, 37.97], [-1.6, 4.49, 37.96], [-4.01, 5.64, 37.12], [-0.05, 2.2, 37.06], [-2.02, 2.75, 36.83], [-6.02, 2.75, 36.83], [-4.0, 3.31, 36.6], [-0.02, 5.53, 36.55], [-5.63, 1.07, 35.7], [-2.45, 1.02, 35.71], [-6.44, 3.85, 35.08], [-1.62, 3.9, 35.09], [-4.03, 2.7, 34.25], [-0.0, 0.48, 34.19], [-2.01, 5.59, 33.96], [-6.02, 5.59, 33.96], [-4.05, 5.03, 33.74], [-0.02, 2.81, 33.67], [-5.61, 1.65, 32.84], [-2.42, 1.61, 32.83], [-6.46, 4.46, 32.24], [-1.58, 4.44, 32.26], [-4.02, 5.65, 31.36], [-0.02, 2.14, 31.31], [-2.03, 2.76, 31.11], [-6.02, 2.77, 31.11], [-4.02, 3.37, 30.84], [-0.02, 5.5, 30.83], [-5.57, 1.11, 29.92], [-2.49, 1.11, 29.93], [-6.51, 3.93, 29.45], [-1.53, 3.92, 29.45], [-4.02, 2.72, 28.41], [-0.03, 0.46, 28.43], [-2.05, 5.58, 28.3], [-5.99, 5.57, 28.3], [-4.02, 5.02, 28.22], [-0.01, 2.78, 28.01], [-5.82, 1.58, 27.01], [-2.26, 1.6, 27.02]], "largest_force_eV_per_A": 0.038}, "notes_on_the_results": {"warnings": ["BaTiO₃'s bare levels, and so the dipole, are those of its partly filled plane, and may be far from a real surface's. So may the line-up, where the crystals hardly bond.", "In the slab of NdScO₃, the elements' potentials have shifted from the bulk's by amounts that differ by 0.37 eV, and their mean places its edges."]}, "run_times": ["structure search with the learned potential PET-MAD and D3 (140 atoms): 301 s on 16 vCPUs (AMD EPYC).", "r²SCAN+rVV10 potentials and edges of a bulk crystal in our DFT code, 2 runs (5 to 20 atoms): 8 s each on 16 vCPUs (AMD EPYC, Intel Xeon).", "HSE06 band edges of a bulk crystal in our DFT code (5 atoms): 6 s on 16 vCPUs (AMD EPYC).", "HSE06 band edges of a bulk crystal in our DFT code (20 atoms): 75 s on 60 vCPUs (AMD EPYC).", "r²SCAN+rVV10 relaxation of a slab in our DFT code, 3 runs (70 to 140 atoms): 51 to 444 s each on 16 vCPUs (AMD EPYC, Intel Xeon).", "r²SCAN+rVV10 single point of a slab in our DFT code, 3 runs (70 to 140 atoms): 43 to 297 s each on 16 vCPUs (AMD EPYC, Intel Xeon)."]}